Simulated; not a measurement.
{"series": "Pairs of Mg on a site of Hf with a defect on a site of Hf in monoclinic HfO2, at the charge 0", "what_changes": "the partner", "about": "These values are gathered from the members' own records, and the series may have further members that aren't given here. A pair of members is compared in the methods that have both. The methods disagree on it if two put it in opposite orders, each by more than any stated margin, and it's otherwise too close to tell if one is within that margin. Signs are counted likewise. A percentage is null where the mean size is within the margin. Agreement between methods doesn't show that they're right.", "quantities": [{"quantity": "the relaxation volume, in Å³", "methods_and_checks": ["Plane-wave PAW DFT, from supercells' stresses, with each method on its own lattice. Against measurements, and as a share of their mean size, HSE06 missed the volumes of 12 dopants in Si, Ge, GaAs and diamond by 20% on average, the pressure shifts of 16 levels in Si, Ge, GaAs and InP by 19%, and the traceless dipoles of 6 defects in Si and diamond by 26%, with every clear sign right. Most of those levels' shifts are largely the band's own. No other host was checked, and so no oxide or nitride."], "members": [{"member": "Sc on a site of Hf", "HSE06": 0.7, "DD-r²SCAN": 1.9, "r²SCAN": 1.2}, {"member": "Sn on a site of Hf", "HSE06": -0.9, "DD-r²SCAN": -0.4, "r²SCAN": 0.1}, {"member": "Ti on a site of Hf", "HSE06": -5.6, "DD-r²SCAN": -5.2, "r²SCAN": -5.0}, {"member": "W on a site of Hf", "HSE06": -6.0, "DD-r²SCAN": -6.5, "r²SCAN": -6.1}, {"member": "Y on a site of Hf", "HSE06": 6.3, "DD-r²SCAN": 7.6, "r²SCAN": 6.9}], "agreement": {"margin": 0.7, "all methods": {"on_each_member's_sign": {"agree": 3, "disagree": 0, "too_close_to_tell": 2}, "on_each_pair's_order": {"agree": 9, "disagree": 0, "too_close_to_tell": 1}}, "DD-r²SCAN against HSE06": {"on_each_member's_sign": {"agree": 3, "disagree": 0, "too_close_to_tell": 2}, "on_each_pair's_order": {"agree": 9, "disagree": 0, "too_close_to_tell": 1}, "mean_difference": 0.58, "mean_absolute_difference_as_percent_of_the_mean_size": 20.0, "mean_absolute_difference_in_changes_between_members_as_percent_of_their_mean_size": 14.2}, "r²SCAN against HSE06": {"on_each_member's_sign": {"agree": 3, "disagree": 0, "too_close_to_tell": 2}, "on_each_pair's_order": {"agree": 9, "disagree": 0, "too_close_to_tell": 1}, "mean_difference": 0.52, "mean_absolute_difference_as_percent_of_the_mean_size": 14.4, "mean_absolute_difference_in_changes_between_members_as_percent_of_their_mean_size": 7.4}}}]}